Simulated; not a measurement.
{"formula": "La4GeS3", "space_group": "R-3m", "property": "Bader charges", "method": {"name": "r²SCAN+rVV10, with Bader's analysis of the density", "program": "our DFT code", "known_error": "In our tests on over 100 crystals, our DFT code's and VASP's mean charges of an element differed by 0.01 e in the median, and by about 0.3 e at most, in perchlorates, where our DFT code's match a calculation with all the electrons."}, "notes": ["Sites are numbered by element in the order of the structure's list, and are given only where an element's atoms differ by 0.05 e or more.", "A Bader charge is not an oxidation state: in a salt it's usually smaller, and in an alloy it also counts how the atoms share the space.", "Our own script averages the atoms' charges, and gives any maximum of the density on a bond between two like atoms of a non-metal or metalloid to those atoms.", "Electrons between the atoms, as in an electride, count as an atom's unless the density has a maximum there."], "values": {"mean_charges_e": {"La": 1.59, "Ge": -1.8, "S": -1.52}, "charges_of_unlike_sites_e": {"La1": 1.63, "La2": 1.55, "S1": -1.6, "S2": -1.48}, "mean_basin_volumes_Å3": {"La": 23.1, "Ge": 34.2, "S": 29.2}}, "structure": {"cell": {"a": 4.246, "c": 41.129}, "sites": [["La", "6c", 0, 0, 0.1271], ["La", "6c", 0, 0, 0.3757], ["Ge", "3a", 0, 0, 0], ["S", "3b", 0, 0, 0.5], ["S", "6c", 0, 0, 0.247]], "relaxed_in": "r²SCAN+rVV10", "starting_structure": "a guess, made by putting other elements into another crystal's structure, and relaxing or resizing it with learned potentials"}, "ground_state": {"method": "r²SCAN+rVV10", "program": "our DFT code", "energy_above_hull_meV_per_atom": 54, "magnetic_order": "none"}, "notes_on_the_results": {"notes": ["The remaining notes are on the crystal's structure and ground state.", "The crystal lies 54 meV per atom above another structure of this formula, one built by analogy with a form of Ce₄GeS₃, in space group I4/mmm."]}, "run_times": {"this_property": ["Our DFT code, r²SCAN+rVV10 single point with Bader charges (8 atoms, 432 k-points): 19 s on 4 vCPUs (AMD EPYC)."]}}